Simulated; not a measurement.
{"step": "AlBrCl* → AlCl* + Br*", "face": "D0₂₃-ZrAl₃(110)", "method": "r²SCAN+rVV10 single points in two plane-wave PAW programs, our DFT code and VASP 6.6.1 (at 600 eV, mostly on its GW or hard potentials, with real-space projectors and from a rough start in RPBE), on a saddle and the minima on its two sides, as rev-vdW-DF2 made them from a learned potential's path. They share the slab of 84 atoms, the k-mesh and the smearing. Both values are without spin, so that they can be compared. rev-vdW-DF2 found no moment at the saddle, though r²SCAN may have a lower, magnetic state. The minima needn't be the lowest states of the reactants and products, and a star marks what is adsorbed. This tests the programs, and says nothing of the functional's own error.", "bonded": {"before": "Al to 4 Al and 1 Zr; Br to 1 Al; Cl to 1 Al", "top": "Al to 4 Al and 1 Zr; Br to 1 Al", "after": "Al to 4 Al and 1 Zr; Br to 2 Al"}, "top_above_the_minimum_before_it_eV": {"our DFT code": 0.22, "VASP": 0.22, "difference": "0.000 eV, 0.0% of their mean size"}, "top_above_the_minimum_after_it_eV": {"our DFT code": 0.178, "VASP": 0.18, "difference": "0.002 eV, 1.1% of their mean size"}, "run_times": ["r²SCAN+rVV10 single point on a slab in our DFT code, with a search for lower electronic states, 3 runs (87 atoms): 190 to 399 s each on 16 vCPUs (Intel Xeon)."]}